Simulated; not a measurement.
{"formula": "Y5Ge3S", "space_group": "P6_3/mcm", "property": "plasma frequency and Fermi velocity", "method": {"name": "r²SCAN", "program": "The DFT code and BoltzTraP2 26.3.1", "known_error": "In our tests on 28 metals, its plasma frequencies missed the measured ones by 13% in the median and were mostly too high, most of all in the magnets Fe and FeSn, at 1.7 and 2.6 times the measured."}, "notes": ["BoltzTraP2 interpolated the bands from 1820 irreducible k-points. The sums over the Fermi surface are at 300 K, without spin–orbit coupling. The plasma frequency is Drude's, unscreened. All electrons are taken to have one mean free path λ, which isn't calculated. Correlations that make electrons heavier are left out.", "These are the figures of the magnetic order that is given, and can change much with that order."], "caution": "The crystal's structure or ground state is in some doubt; see the notes after the results.", "values": {"plasma_frequency_eV": 1.61, "rms_fermi_velocity_1e5_m_per_s": 2.3, "resistivity_times_mean_free_path_1e-16_ohm_m2": 47.6, "lowest_plasma_frequency_eV": 1.54, "highest_plasma_frequency_eV": 1.73, "resistivity_times_mean_free_path_along_best_axis_1e-16_ohm_m2": 39.3, "resistivity_times_mean_free_path_along_worst_axis_1e-16_ohm_m2": 53.2, "spin_polarisation_of_current_percent": 52}, "structure": {"cell": {"a": 8.603, "c": 6.602}, "sites": [["Y", "4d", "1/3", "2/3", 0], ["Y", "6g", 0.2517, 0, 0.25], ["Ge", "6g", 0.6027, 0, 0.25], ["S", "2b", 0, 0, 0]], "relaxed_in": "r²SCAN", "starting_structure": "a guess, made by putting other elements into a known structure and scaling its cell"}, "ground_state": {"method": "r²SCAN", "program": "dft", "energy_above_hull_meV_per_atom": 21, "magnetic_order": "ferromagnetic", "kind_of_order_is_decided_in_this_method": false}, "notes_on_the_results": {"notes": ["The plasma frequency is 1.54 eV in the ab plane and 1.73 along c, with a root mean square of 1.61.", "The resistivity times λ is 53.2 × 10⁻¹⁶ Ω m² in the ab plane and 39.3 along c, with a harmonic mean of 47.6.", "The mean plasma frequency is 1.40 eV for the majority spin and 0.79 eV for the minority spin, which add in squares. In these sums the two spins have 0.27 and 0.17 states per eV and atom, with root-mean-square velocities of 2.54 and 1.83 × 10⁵ m/s. With one relaxation time, the current's spin polarisation is 52%, in favour of the majority spin.", "The remaining notes are on the crystal's structure and ground state.", "The magnetic order is undecided, since the lowest states are too close to rank with confidence. DFT often gives a metal weak moments that the real one lacks, so this one's may not be real."]}, "run_times": {"this_property": ["r²SCAN single point with band energies, 14 runs (18 atoms, 288 k-points, spin-polarised): from 25 s (bands at 28 k-points) to 2.5 min (bands at 320 k-points) on 16 vCPUs, summing to 20 min.", "BoltzTraP2, band interpolation and Boltzmann transport, 6 runs (18 atoms, 13 bands): from 4 s (60 irreducible k-points) to 61 s (1,820 irreducible k-points) on 4 vCPUs (AMD EPYC), summing to 95 s.", "Together these used 5.6 vCPU-hours."]}}